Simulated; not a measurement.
{"formula": "CsRuTeO6", "space_group": "Imma", "property": "Bader charges", "method": {"name": "r²SCAN, with Bader's analysis of the density", "program": "our DFT code", "known_error": "In our tests on over 100 crystals, our DFT code's and VASP's mean charges of an element differed by 0.01 e in the median, and by about 0.3 e at most, in perchlorates, where our DFT code's match a calculation with all the electrons."}, "notes": ["Sites are numbered by element in the order of the structure's list, and are given only where an element's atoms differ by 0.05 e or more.", "A Bader charge is not an oxidation state: in a salt it's usually smaller, and in an alloy it also counts how the atoms share the space.", "Our own script averages the atoms' charges, and gives any maximum of the density on a bond between two like atoms of a non-metal or metalloid to those atoms.", "The values leave out spin–orbit coupling.", "The remaining notes are on the crystal's structure and ground state.", "The magnetic orders were compared without spin–orbit coupling, which is strong on Ru, and can change which is lowest.", "r²SCAN can choose the wrong magnetic order, or give one to a crystal that really has none."], "caution": "The crystal's structure or ground state is in some doubt; see the notes after the results.", "structure": {"cell": {"a": 7.169, "b": 7.221, "c": 10.174}, "sites": [["Cs", "4e", 0, 0.25, 0.6182], ["Ru", "4c", 0.25, 0.25, 0.25], ["Te", "4a", 0, 0, 0], ["O", "4e", 0, 0.25, 0.3056], ["O", "4e", 0, 0.25, 0.9272], ["O", "16j", 0.1962, 0.0555, 0.1214]], "relaxed_in": "r²SCAN", "starting_structure": "a guess, made by putting other elements into another crystal's structure, and relaxing or resizing it with learned potentials"}, "values": {"mean_charges_e": {"Cs": 0.92, "Ru": 2.22, "Te": 3.46, "O": -1.1}, "charges_of_unlike_sites_e": {"O1": -0.9, "O2": -1.23, "O3": -1.11}, "mean_basin_volumes_Å3": {"Cs": 33.5, "Ru": 9.7, "Te": 8.5, "O": 13.3}}, "ground_state": {"method": "r²SCAN", "program": "our DFT code", "energy_above_hull_meV_per_atom": 0, "magnetic_order": "antiferromagnetic"}, "notes_on_the_results": {"notes": ["The remaining notes are on the crystal's structure and ground state.", "Without a U, the gap in r²SCAN of a compound with moments on an open d shell can be several times too narrow."]}, "run_times": {"this_property": ["Our DFT code, r²SCAN single point with Bader charges (36 atoms, 72 k-points, spin-polarised): 36 s on 16 vCPUs (AMD EPYC)."]}}